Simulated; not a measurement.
{"material": "P4₂/mnm MnF₂(100) on Fm-3m PbS(110)", "family": "junctions of semiconductors and insulators", "design": {"substrate": "PbS", "film": "MnF2", "fit": 1}, "method": "One abrupt interface between two stoichiometric slabs in vacuum, at 0 K, with the film strained to the substrate. Indices are on the axes of each space group's standard setting. Each crystal was relaxed beforehand in r²SCAN+rVV10 in VASP. The learned potential PET-MAD ranked its faces and endings, and with D3 chose the arrangement, and but for magnetic metals and some other magnets set the film's thinning and inner displacements and each slab's far face, which DFT holds as they are. r²SCAN+rVV10 in our DFT code (PAW, 480 eV, dipole correction) relaxed up to 6 Å on each side of the interface, and the same atoms of each slab alone, for up to three pairs of endings. The values are those of the pair with the highest work of separation less the cost of its two cuts, which is the potential's less what the bare slabs gain in DFT. Band edges are those of the unstrained bulk crystals in HSE06, plus any spin–orbit shift, lined up by the atoms' potentials in each slab's middle, and followed to the interface along any field there. The spin–orbit shifts of PbS are HSE06's own, on that build. They're how far the whole zone's edges move, against the mean potential, when the coupling is turned on.", "check_against_measurements": {"summary": "The valence offsets were compared with published measurements on 103 pairs, whatever face was measured, and the conduction offsets on 40, many of them derived from measured gaps. They were 0.91 and 0.93 eV off (root mean square). Half of the valence offsets were within 0.38 eV, but 19 missed by over 1 eV, and the worst by 3.9 eV. Sorted afterwards, those with a face that is said to be made neutral by a partly filled plane, or with a warning of a field, did no better than predicting no change, and those with a gap of over 6 eV were about 1.2 eV off. The work and the dipole are unchecked. About a fifth of the library was added after this comparison: most of its magnets, ordered alloys and semimetals, every crystal of over 24 atoms, and those with Pr, Nd or a noble gas.", "properties": {"valence offset": {"bar": "missed, with a mean error in a change of 0.92 eV, against a bar of 0.35 and 1.76 for predicting no change", "least_change_taken_as_resolved": "0.95 eV"}, "conduction offset": {"bar": "missed, with a mean error in a change of 0.70 eV, against a bar of 0.35 and 1.42 for predicting no change", "least_change_taken_as_resolved": "0.95 eV"}}}, "known_limit": "Our DFT code often warns that a k-mesh, which is shifted off Γ, lacks the crystal's symmetry. For 107 bulk crystals with that warning, the HSE06 gaps were within 0.1 eV of VASP's. Its effect on the slabs is untested.", "warnings": ["HSE06 can miss a magnet's gap by over 1 eV. It makes those of iron(III)'s and chromium(III)'s oxides too wide, and those of manganese(II)'s compounds too narrow.", "Nothing tests how far the two crystals would react in time, or whether this interface could be grown. Other faces, endings or oxygen contents can give very different values."], "caution": "Some of these results are doubtful; see the notes after them.", "substrate": {"formula": "PbS", "space_group": "Fm-3m", "lattice_lengths_A": [5.944, 5.944, 5.944], "face": "(110)", "cells_in_the_ending": 1, "outer_planes_before_relaxing": "PbS, PbS at 2.1 Å", "on_the_relaxed_bare_face": "each element's outermost atom lies at a depth of 0.0 Å for Pb and 0.1 Å for S", "hse06_gap_eV": 0.3, "r2scan_rvv10_gap_without_spin_orbit_coupling_eV": 0.59, "spin_orbit_coupling_included": true, "bare_ionisation_energy_eV": 4.57, "bare_electron_affinity_eV": 4.27}, "film": {"formula": "MnF2", "space_group": "P4_2/mnm", "lattice_lengths_A": [4.835, 4.835, 3.29], "face": "(100)", "cells_in_the_ending": 1, "outer_planes_before_relaxing": "F, Mn at 0.9 Å, F at 1.9 Å, F at 2.4 Å", "on_the_relaxed_bare_face": "each element's outermost atom lies at a depth of 0.0 Å for F and 0.9 Å for Mn", "space_group_note": "The group is that without the spins. The cell was relaxed in a magnetic order of lower symmetry.", "note": "The lattice lengths are the unstrained crystal's, and the bare levels the strained film's.", "hse06_gap_eV": 4.81, "r2scan_rvv10_gap_without_spin_orbit_coupling_eV": 2.88, "spin_orbit_coupling_included": false, "bare_ionisation_energy_eV": 7.31, "bare_electron_affinity_eV": 2.5}, "fit": "3 cells of MnF₂(100) on 2 of PbS(110), with [01-1] along [001], in 50.0 Å² and 116 atoms; the film is strained by +4.3% and +0.4% in the plane and −2.6% along its normal", "values": {"valence_offset_eV": -1.46, "conduction_offset_eV": 3.05, "work_of_separation_J_per_m2": 0.45, "shortest_distance_across_A": 2.35, "interface_dipole_eV": 1.28, "alignment": "straddling (type I), with the lower conduction edge in PbS and the higher valence edge in PbS"}, "standard_errors": {}, "definitions": {"valence_offset_eV": "The film's valence edge less the substrate's.", "conduction_offset_eV": "The film's conduction edge less the substrate's.", "work_of_separation_J_per_m2": "The energy to part the interface into two relaxed slabs, with the film still strained.", "shortest_distance_across_A": "The shortest distance between an atom of the substrate and one of the film.", "interface_dipole_eV": "How far joining raises the film's levels against the substrate's, from where a common vacuum level puts them."}, "search": ["the learned potential PET-MAD, with D3's dispersion, relaxed 32 placings, and has a work of separation of 0.71 J/m² for this one", "PbS ends, before relaxing and in one cell of its face, in PbS, PbS at 2.1 Å", "MnF₂ ends, before relaxing and in one cell of its face, in F, Mn at 0.9 Å, F at 1.9 Å, F at 2.4 Å", "the potential has no spin, and was given Zn in place of Mn", "in the search, magnetic MnF₂ kept its bulk's structure throughout"], "other_endings": [], "bonding": "shortest distance across 2.35 Å (F–Pb, the film's atom first); contacts within 1.17 times their covalent radii and 0.7 Å of both atoms' shortest: F–Pb 2.0 per nm² at 2.35 Å, Mn–S 4.0 per nm² at 2.37–2.63 Å", "magnetism": ["bulk MnF₂ is antiferromagnetic, with 4.6 µB on Mn, which came lowest from 7 collinear starts in VASP's r²SCAN before it was relaxed, by 15 meV for each magnetic atom; longer and non-collinear orders weren't tried, and the real crystal's may differ", "in our DFT code's spheres, which differ from VASP's, its magnetic atoms nearest the interface have 4.0 to 4.2 µB on Mn, against 4.1 µB on Mn at the bare face; inside the slab they have 4.2 µB on Mn", "MnF₂'s cells are counted as magnetic ones, and its slab's moments needn't cancel", "with spins started as in the bulk, the joined cell has 0.0 µB, and its parts 0.0"], "moments_of_the_structures_atoms_bohr_magnetons": [0.0, 0.0, 0.0, 0.0, 0.0, 0.0, 0.0, 0.0, 0.0, 0.0, 0.0, 0.0, 0.0, 0.0, 0.0, 0.0, 0.0, 0.0, 0.01, 0.0, 0.0, 0.01, 0.0, -0.0, 0.0, 0.0, 0.0, 0.0, 0.0, 0.0, 0.0, 0.0, 0.0, 0.0, 0.0, 0.0, 0.0, 0.0, 0.0, 0.0, 0.01, 0.01, 0.01, 0.0, -0.06, -4.16, -0.01, 0.01, 4.18, 0.02, -0.02, -4.18, -0.02, 0.02, 4.18, 0.02, -0.02, -4.18, -0.02, 0.02, 4.17, 0.02, -0.03, -4.17, -0.03, 0.02, 4.08, 0.06, -0.06, -4.16, -0.01, 0.01, 4.18, 0.02, -0.02, -4.18, -0.02, 0.02, 4.18, 0.02, -0.02, -4.18, -0.02, 0.02, 4.18, 0.02, -0.02, -4.17, -0.02, 0.02, 4.04, 0.08, -0.06, -4.16, -0.01, 0.01, 4.18, 0.02, -0.02, -4.18, -0.02, 0.02, 4.18, 0.02, -0.02, -4.18, -0.02, 0.02, 4.18, 0.02, -0.02, -4.21, -0.0, 0.02, 4.19, 0.06], "structure": {"cell_A": [[0.0, 5.944, 0.0], [-8.407, 0.0, 0.0], [0.0, 0.0, 56.0]], "symbols": "Pb S Pb S Pb S Pb S Pb S Pb S Pb S Pb S Pb S Pb S Pb S Pb S Pb S Pb S Pb S Pb S Pb S Pb S Pb S Pb S Pb S Pb S F Mn F F Mn F F Mn F F Mn F F Mn F F Mn F F Mn F F Mn F F Mn F F Mn F F Mn F F Mn F F Mn F F Mn F F Mn F F Mn F F Mn F F Mn F F Mn F F Mn F F Mn F F Mn F F Mn F F Mn F", "substrate_atoms": 44, "positions_from_the_learned_potential_A": [[-4.2, 0.22, 7.61], [-4.21, 2.88, 7.69], [-2.1, 3.02, 9.53], [-2.1, 0.03, 9.46], [-4.2, 0.08, 11.83], [-4.2, 2.87, 11.86], [-2.1, 2.97, 13.85], [-2.1, 0.0, 13.85], [-4.2, 0.0, 15.96], [-4.2, 2.97, 15.96], [-2.1, 2.97, 18.06], [-2.1, 0.0, 18.06], [-4.2, 0.0, 20.16], [-4.2, 2.97, 20.16], [-2.1, 2.97, 22.26], [-2.1, 0.0, 22.26], [-4.01, 5.93, 24.28], [-3.97, 2.78, 24.53], [-2.06, 2.92, 26.61], [-2.08, 5.75, 26.36], [-4.64, 0.12, 27.88], [-4.18, 2.63, 28.58], [-8.41, 0.22, 7.61], [-0.0, 2.88, 7.69], [-6.31, 3.02, 9.53], [-6.3, 0.03, 9.46], [-0.0, 0.08, 11.83], [-8.4, 2.87, 11.86], [-6.3, 2.97, 13.85], [-6.3, 0.0, 13.85], [0.0, 0.0, 15.96], [0.0, 2.97, 15.96], [-6.3, 2.97, 18.06], [-6.3, 0.0, 18.06], [0.0, 0.0, 20.16], [0.0, 2.97, 20.16], [-6.3, 2.97, 22.26], [-6.3, 0.0, 22.26], [-0.02, 0.14, 24.45], [-0.05, 2.98, 24.16], [-6.17, 3.44, 26.72], [-7.24, 1.08, 26.85], [-0.16, 0.58, 29.07], [-6.92, 4.62, 29.12], [-6.86, 4.76, 48.39], [-7.71, 0.58, 47.47], [-5.76, 0.36, 46.54], [-0.16, 5.32, 46.03], [-4.91, 1.57, 45.11], [-6.86, 1.78, 44.19], [-6.86, 4.76, 43.68], [-7.71, 0.58, 42.75], [-5.76, 0.36, 41.83], [-0.16, 5.32, 41.32], [-4.91, 1.57, 40.4], [-6.86, 1.78, 39.48], [-6.86, 4.76, 38.97], [-7.71, 0.58, 38.04], [-5.76, 0.36, 37.12], [-0.16, 5.32, 36.61], [-4.91, 1.57, 35.69], [-6.86, 1.78, 34.77], [-6.86, 4.76, 34.26], [-7.71, 0.58, 33.33], [-5.76, 0.36, 32.41], [-0.16, 5.32, 31.9], [-7.71, 3.55, 30.98], [-6.86, 1.78, 30.06], [-1.26, 0.79, 48.39], [-2.11, 2.56, 47.47], [-0.16, 2.35, 46.54], [-2.96, 1.36, 46.03], [-7.71, 3.55, 45.11], [-1.26, 3.76, 44.19], [-1.26, 0.79, 43.68], [-2.11, 2.56, 42.75], [-0.16, 2.35, 41.83], [-2.96, 1.36, 41.32], [-7.71, 3.55, 40.4], [-1.26, 3.76, 39.48], [-1.26, 0.79, 38.97], [-2.11, 2.56, 38.04], [-0.16, 2.35, 37.12], [-2.96, 1.36, 36.61], [-7.71, 3.55, 35.69], [-1.26, 3.76, 34.77], [-1.26, 0.79, 34.26], [-2.11, 2.56, 33.33], [-0.16, 2.35, 32.41], [-2.96, 1.36, 31.9], [-2.11, 5.53, 30.98], [-1.26, 3.76, 30.06], [-4.06, 2.77, 48.39], [-4.91, 4.54, 47.47], [-2.96, 4.33, 46.54], [-5.76, 3.34, 46.03], [-2.11, 5.53, 45.11], [-4.06, 5.75, 44.19], [-4.06, 2.77, 43.68], [-4.91, 4.54, 42.75], [-2.96, 4.33, 41.83], [-5.76, 3.34, 41.32], [-2.11, 5.53, 40.4], [-4.06, 5.75, 39.48], [-4.06, 2.77, 38.97], [-4.91, 4.54, 38.04], [-2.96, 4.33, 37.12], [-5.76, 3.34, 36.61], [-2.11, 5.53, 35.69], [-4.06, 5.75, 34.77], [-4.06, 2.77, 34.26], [-4.91, 4.54, 33.33], [-2.96, 4.33, 32.41], [-5.76, 3.34, 31.9], [-4.91, 1.57, 30.98], [-4.06, 5.75, 30.06]], "relaxed_positions_A": [[-4.2, 0.22, 7.61], [-4.21, 2.88, 7.69], [-2.1, 3.02, 9.53], [-2.1, 0.03, 9.46], [-4.2, 0.08, 11.83], [-4.2, 2.87, 11.86], [-2.1, 2.97, 13.85], [-2.1, 0.0, 13.85], [-4.2, 0.0, 15.96], [-4.2, 2.97, 15.96], [-2.1, 2.97, 18.06], [-2.1, 0.0, 18.06], [-4.2, 0.0, 20.16], [-4.2, 2.97, 20.16], [-2.1, 2.97, 22.26], [-2.1, 0.0, 22.26], [-4.07, 5.96, 24.32], [-3.9, 2.8, 24.5], [-2.02, 2.88, 26.62], [-2.11, 5.69, 26.42], [-4.47, -0.33, 28.24], [-4.18, 2.35, 28.62], [-8.41, 0.22, 7.61], [-0.0, 2.88, 7.69], [-6.31, 3.02, 9.53], [-6.3, 0.03, 9.46], [-0.0, 0.08, 11.83], [-8.4, 2.87, 11.86], [-6.3, 2.97, 13.85], [-6.3, 0.0, 13.85], [0.0, 0.0, 15.96], [0.0, 2.97, 15.96], [-6.3, 2.97, 18.06], [-6.3, 0.0, 18.06], [0.0, 0.0, 20.16], [0.0, 2.97, 20.16], [-6.3, 2.97, 22.26], [-6.3, 0.0, 22.26], [-0.01, 0.03, 24.36], [0.02, 2.99, 24.33], [-6.08, 3.14, 26.52], [-6.63, 0.55, 26.5], [-0.04, 0.49, 28.62], [-7.26, 4.18, 28.85], [-7.02, 4.81, 48.49], [-7.87, 0.63, 47.57], [-5.92, 0.42, 46.64], [-0.32, 5.37, 46.13], [-5.07, 1.62, 45.21], [-7.02, 1.84, 44.29], [-7.02, 4.81, 43.78], [-7.87, 0.63, 42.86], [-5.92, 0.42, 41.93], [-0.32, 5.37, 41.42], [-5.07, 1.62, 40.5], [-7.02, 1.84, 39.58], [-7.02, 4.81, 39.07], [-7.87, 0.63, 38.15], [-5.92, 0.42, 37.22], [-0.32, 5.37, 36.71], [-5.07, 1.62, 35.79], [-7.04, 1.84, 34.91], [-7.04, 4.82, 34.32], [-7.79, 0.69, 33.4], [-5.81, 0.55, 32.65], [-0.25, 5.45, 31.96], [-8.01, 3.52, 31.0], [-7.08, 1.53, 30.39], [-1.42, 0.85, 48.49], [-2.27, 2.61, 47.57], [-0.32, 2.4, 46.64], [-3.12, 1.41, 46.13], [-7.87, 3.6, 45.21], [-1.42, 3.82, 44.29], [-1.42, 0.85, 43.78], [-2.27, 2.61, 42.86], [-0.32, 2.4, 41.93], [-3.12, 1.41, 41.42], [-7.87, 3.6, 40.5], [-1.42, 3.82, 39.58], [-1.42, 0.85, 39.07], [-2.27, 2.61, 38.15], [-0.32, 2.4, 37.22], [-3.12, 1.41, 36.71], [-7.87, 3.6, 35.79], [-1.42, 3.78, 34.96], [-1.43, 0.79, 34.28], [-2.29, 2.6, 33.53], [-0.35, 2.46, 32.56], [-3.04, 1.55, 31.91], [-2.28, 5.63, 31.37], [-1.58, 4.14, 30.25], [-4.22, 2.83, 48.49], [-5.07, 4.59, 47.57], [-3.12, 4.38, 46.64], [-5.92, 3.39, 46.13], [-2.27, 5.59, 45.21], [-4.22, 5.8, 44.29], [-4.22, 2.83, 43.78], [-5.07, 4.59, 42.86], [-3.12, 4.38, 41.93], [-5.92, 3.39, 41.42], [-2.27, 5.59, 40.5], [-4.22, 5.8, 39.58], [-4.22, 2.83, 39.07], [-5.07, 4.59, 38.15], [-3.12, 4.38, 37.22], [-5.92, 3.39, 36.71], [-2.27, 5.59, 35.79], [-4.23, 5.78, 34.92], [-4.27, 2.8, 34.32], [-5.11, 4.62, 33.42], [-3.07, 4.44, 32.78], [-5.94, 3.43, 31.92], [-5.07, 1.73, 31.01], [-4.24, 5.7, 30.58]], "largest_force_eV_per_A": 0.078}, "notes_on_the_results": {"warnings": ["Spin–orbit coupling may close or invert PbS's gap, so its edges may be out by a few tenths of an eV.", "The joined cell has rearranged, moving an atom of S in PbS by 1.7 Å, and another search could end elsewhere.", "The comparison with measurements had no search of the whole zone, and took every spin–orbit shift from r²SCAN, so it doesn't test how the edges of PbS are found here."]}, "run_times": ["structure search with the learned potential PET-MAD and D3 (116 atoms): 283 s on 16 vCPUs (AMD EPYC).", "r²SCAN+rVV10 potentials and edges of a bulk crystal in our DFT code, 2 runs (2 to 6 atoms): 5 to 6 s each on 16 vCPUs (AMD EPYC).", "HSE06 band edges of a bulk crystal in our DFT code, 2 runs (2 to 6 atoms): 8 to 20 s each on 16 vCPUs (AMD EPYC, Intel Xeon).", "r²SCAN+rVV10 relaxation of a slab in our DFT code, 3 runs (44 to 116 atoms): 29 to 1,139 s each on 16 vCPUs (AMD EPYC, Intel Xeon).", "r²SCAN+rVV10 single point of a slab in our DFT code (116 atoms): 173 s on 60 vCPUs (Intel Xeon).", "r²SCAN+rVV10 single point of a slab in our DFT code, 2 runs (44 to 72 atoms): 57 to 232 s each on 16 vCPUs (Intel Xeon).", "HSE06 band edges of PbS, at listed points and over the zone, in our DFT code (2 atoms): 9 s on 16 vCPUs (AMD EPYC).", "HSE06 band edges of PbS over the zone, without and with spin–orbit coupling, each started from r²SCAN, in our DFT code (2 atoms): 54 s on 16 vCPUs (Intel Xeon).", "HSE06 band edges of MnF₂, at listed points and over the zone, in our DFT code (6 atoms): 16 s on 16 vCPUs (Intel Xeon)."]}